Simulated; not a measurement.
{"series": "Ordered monolayers: R = 1H,1H,2H,2H-perfluorodecyl; bare anatase TiO₂(101); 2.58 molecules per nm²", "what_changes": "the head", "about": "These values are gathered from the members' own records, and the series may have further members that aren't given here. A pair of members is compared in the methods that have both. The methods disagree on it if two put it in opposite orders, each by more than any stated margin, and it's otherwise too close to tell if one is within that margin. Signs are counted likewise. A percentage is null where the mean size is within the margin. Agreement between methods doesn't show that they're right.", "quantities": [{"quantity": "the energy of the equation, per molecule, in eV", "methods_and_checks": ["Plane-wave PAW DFT in VASP 6.6.1, at 0 K with no vibrations. rev-vdW-DF2 relaxed the structures, and r²SCAN+rVV10, optB88-vdW and BEEF-vdW are single points on those. These calculations missed our marks against measured monolayers, as their changes of work function are off by 69 to 87%, mostly too negative, and their energies are unchecked. A second, harder search of 55 random layers found a packing over 0.1 eV lower for 3 of them, by up to 0.3 eV (16%). It moved their changes of work function, which depend strongly on the packing, by about 0.14 eV (12%) on average, and by up to 1.6 eV."], "members": [{"member": "R–COOH → RCOO* + H*", "rev-vdW-DF2": -1.99, "r²SCAN+rVV10": -2.33, "optB88-vdW": -2.61, "BEEF-vdW": -1.75}, {"member": "R–NH₂ → RNH₂*", "rev-vdW-DF2": -1.97, "r²SCAN+rVV10": -2.25, "optB88-vdW": -2.54, "BEEF-vdW": -1.84}, {"member": "R–OH → RO* + H*", "note": "Protons moved as it relaxed. In each cell the molecules have given none to the face, where by the equation they give 1. The values are of the relaxed structure.", "rev-vdW-DF2": -1.66, "r²SCAN+rVV10": -1.96, "optB88-vdW": -2.25, "BEEF-vdW": -1.57}, {"member": "R–PO(OH)₂ → RPO₃H* + H*", "rev-vdW-DF2": -2.84, "r²SCAN+rVV10": -3.28, "optB88-vdW": -3.42, "BEEF-vdW": -2.5}, {"member": "R–SH → RS* + H*", "note": "Protons moved as it relaxed. In each cell the molecules have given none to the face, where by the equation they give 1. The values are of the relaxed structure.", "rev-vdW-DF2": -1.51, "r²SCAN+rVV10": -1.72, "optB88-vdW": -2.07, "BEEF-vdW": -1.44}, {"member": "R–SO₃H → RSO₃* + H*", "rev-vdW-DF2": -2.45, "r²SCAN+rVV10": -2.85, "optB88-vdW": -3.08, "BEEF-vdW": -2.28}], "agreement": {"margin": 0.1, "all methods": {"on_each_member's_sign": {"agree": 6, "disagree": 0}, "on_each_pair's_order": {"agree": 14, "disagree": 0, "too_close_to_tell": 1}}, "r²SCAN+rVV10 against rev-vdW-DF2": {"on_each_member's_sign": {"agree": 6, "disagree": 0}, "on_each_pair's_order": {"agree": 14, "disagree": 0, "too_close_to_tell": 1}, "mean_difference": -0.328, "mean_absolute_difference_as_percent_of_the_mean_size": 15.9, "mean_absolute_difference_in_changes_between_members_as_percent_of_their_mean_size": 17.1}, "optB88-vdW against rev-vdW-DF2": {"on_each_member's_sign": {"agree": 6, "disagree": 0}, "on_each_pair's_order": {"agree": 14, "disagree": 0, "too_close_to_tell": 1}, "mean_difference": -0.592, "mean_absolute_difference_as_percent_of_the_mean_size": 28.6, "mean_absolute_difference_in_changes_between_members_as_percent_of_their_mean_size": 5.6}, "BEEF-vdW against rev-vdW-DF2": {"on_each_member's_sign": {"agree": 6, "disagree": 0}, "on_each_pair's_order": {"agree": 14, "disagree": 0, "too_close_to_tell": 1}, "mean_difference": 0.173, "mean_absolute_difference_as_percent_of_the_mean_size": 8.4, "mean_absolute_difference_in_changes_between_members_as_percent_of_their_mean_size": 20.4}}}, {"quantity": "the change of work function, in eV", "methods_and_checks": ["Plane-wave PAW DFT in VASP 6.6.1, at 0 K with no vibrations. rev-vdW-DF2 relaxed the structures, and r²SCAN+rVV10, optB88-vdW and BEEF-vdW are single points on those. These calculations missed our marks against measured monolayers, as their changes of work function are off by 69 to 87%, mostly too negative, and their energies are unchecked. A second, harder search of 55 random layers found a packing over 0.1 eV lower for 3 of them, by up to 0.3 eV (16%). It moved their changes of work function, which depend strongly on the packing, by about 0.14 eV (12%) on average, and by up to 1.6 eV."], "members": [{"member": "R–COOH → RCOO* + H*", "rev-vdW-DF2": -0.58, "r²SCAN+rVV10": -0.55, "optB88-vdW": -0.57, "BEEF-vdW": -0.51}, {"member": "R–NH₂ → RNH₂*", "rev-vdW-DF2": -1.32, "r²SCAN+rVV10": -1.33, "optB88-vdW": -1.32, "BEEF-vdW": -1.31}, {"member": "R–OH → RO* + H*", "note": "Protons moved as it relaxed. In each cell the molecules have given none to the face, where by the equation they give 1. The values are of the relaxed structure.", "rev-vdW-DF2": -0.93, "r²SCAN+rVV10": -0.94, "optB88-vdW": -0.94, "BEEF-vdW": -0.92}, {"member": "R–PO(OH)₂ → RPO₃H* + H*", "rev-vdW-DF2": 0.01, "r²SCAN+rVV10": 0.04, "optB88-vdW": 0.02, "BEEF-vdW": 0.08}, {"member": "R–SH → RS* + H*", "note": "Protons moved as it relaxed. In each cell the molecules have given none to the face, where by the equation they give 1. The values are of the relaxed structure.", "rev-vdW-DF2": -0.63, "r²SCAN+rVV10": -0.64, "optB88-vdW": -0.64, "BEEF-vdW": -0.63}, {"member": "R–SO₃H → RSO₃* + H*", "rev-vdW-DF2": 0.06, "r²SCAN+rVV10": 0.1, "optB88-vdW": 0.06, "BEEF-vdW": 0.15}], "agreement": {"margin": 0.3, "all methods": {"on_each_member's_sign": {"agree": 4, "disagree": 0, "too_close_to_tell": 2}, "on_each_pair's_order": {"agree": 12, "disagree": 0, "too_close_to_tell": 3}}, "r²SCAN+rVV10 against rev-vdW-DF2": {"on_each_member's_sign": {"agree": 4, "disagree": 0, "too_close_to_tell": 2}, "on_each_pair's_order": {"agree": 12, "disagree": 0, "too_close_to_tell": 3}, "mean_difference": 0.0117, "mean_absolute_difference_as_percent_of_the_mean_size": 3.7, "mean_absolute_difference_in_changes_between_members_as_percent_of_their_mean_size": 4.2}, "optB88-vdW against rev-vdW-DF2": {"on_each_member's_sign": {"agree": 4, "disagree": 0, "too_close_to_tell": 2}, "on_each_pair's_order": {"agree": 12, "disagree": 0, "too_close_to_tell": 3}, "mean_difference": 0.0, "mean_absolute_difference_as_percent_of_the_mean_size": 1.1, "mean_absolute_difference_in_changes_between_members_as_percent_of_their_mean_size": 1.6}, "BEEF-vdW against rev-vdW-DF2": {"on_each_member's_sign": {"agree": 4, "disagree": 0, "too_close_to_tell": 2}, "on_each_pair's_order": {"agree": 12, "disagree": 0, "too_close_to_tell": 3}, "mean_difference": 0.0417, "mean_absolute_difference_as_percent_of_the_mean_size": 7.1, "mean_absolute_difference_in_changes_between_members_as_percent_of_their_mean_size": 7.1}}}]}